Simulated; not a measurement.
{"property": "nucleation of a metal on a surface: a small cluster, flat against heaped", "metal": "Sb", "atoms": 6, "substrate": "bare rutile TiO₂(110)", "series": ["Sb clusters on bare rutile TiO₂(110), by the number of atoms", "Clusters of 6 atoms on bare rutile TiO₂(110), by the metal", "Clusters of 6 Sb atoms, by the substrate"], "slab": "The slab was cut from the bulk crystal, with 3 trilayers, of which the lowest is held. Its back has split water, which stands in for the crystal below. Its cell has 126 atoms. Binding on this face swings with the number of layers. The slab's highest filled level lies in its lower half, about 0.3 eV inside the upper half's gap.", "method": "Plane-wave PAW DFT, with a dipole correction, a 2×2 k-mesh and 0.03 eV of Gaussian smearing, from which the energies are extrapolated to none. r²SCAN+rVV10 (cutoff 570 eV) chose the structures. PBEsol (510 eV) and rev-vdW-DF2 (510 eV) relaxed those again wherever they give a value, with no wider search. All are on r²SCAN+rVV10's lattice. HSE06+D3(BJ) (510 eV) gives single points on r²SCAN+rVV10's structures. In the DFT code each final energy had a search for lower electronic states with collinear spins, which doesn't try every magnetic order. There is no spin–orbit, zero-point or thermal term, and no vibrations were calculated. The free atom is in each method's lowest state, which needn't be the real atom's.", "search": "The learned potentials PET-MAD-S v1.6.0 and PET-OMat-S v1.0.0 (with D3) and a third one relaxed 510 random, grown and altered starts, and any that split or came within 4.3 Å of its periodic image was dropped. r²SCAN+rVV10 at 450 eV on a 1×1 k-mesh shifted off Γ began to relax 22 of their low structures, and went on with 8, of which 4 had the full settings. A potential also chose some of the relaxations' steps, but every structure here ends on DFT's own forces (at most 0.06 eV/Å, or 0.08 in the other relaxed methods).", "definitions": "A cluster is heaped if an atom sits on top of others, or stands over 1.2 Å above one and clearly further from the slab, so an upright one counts. Any other is called flat, and can be tilted, puckered or even three-dimensional. Either may be a saddle. One under which a bond of the slab has parted counts apart, as reacted. Reactions, alloying and defects weren't searched for. But for their difference, the energies are of the lower of flat and heaped, and a positive binding is a gain.", "known_errors": "This method missed our own marks against measurements. In r²SCAN+rVV10, dimers' binding on metals had a median error of 47% (0.09 eV; always guessing the measured median gives 34%), too strong in 6 of 14, with the right sign in 10 of 11 changes over 0.1 eV. Lone atoms' binding, nearly all on metals, had a median error of 26% (0.53 eV; always guessing the measured median gives 15%), too strong in 21 of 26, with the right sign in 48 of 62 changes over 0.1 eV. Whether the flat cluster of six is the lower gave the observed wetting in 50 of 59 pairs, and wrongly said 'wets' in 9 and 'does not wet' in 0, while guessing that metals alone are wetted gets 50. No nitride, silica or passivated face was among these. A search of twice the effort from another seed, on 25 random pairs of this sort, ended over 0.1 eV lower for 8 of 129 structures and as much higher for 1 (by at most 1.2 eV, or 11% of that one's binding against free atoms). It found 6 forms that the first hadn't, and missed 3. With a denser mesh (and a metal one layer thicker) or a wider sheet, the binding per atom of 12 clusters of four against free atoms moved by at most 0.09 eV (2%). Heaped less flat moved by at most 0.11 eV (10% of its mean size), but for one case whose new search missed the lowest heap, by 2.0 eV.", "doubts": ["Some of these results are doubtful; see the notes after them."], "energies_eV": {"heaped less flat, for the whole cluster (positive if flat is lower)": {"r²SCAN+rVV10": -0.91, "PBEsol": -1.05, "rev-vdW-DF2": -0.96, "HSE06+D3(BJ)": -0.76}, "binding per atom, against lone adatoms": {"r²SCAN+rVV10": 1.19, "PBEsol": 1.11, "rev-vdW-DF2": 1.04, "HSE06+D3(BJ)": 1.88}, "binding of the last atom, against a lone adatom": {"r²SCAN+rVV10": 1.18, "PBEsol": 0.95, "rev-vdW-DF2": 0.9}, "binding per atom, against free atoms": {"r²SCAN+rVV10": 2.5, "PBEsol": 2.72, "rev-vdW-DF2": 2.62, "HSE06+D3(BJ)": 2.68}, "binding against two clusters, of 4 and 2 atoms": {"r²SCAN+rVV10": 1.13, "PBEsol": 1.21, "rev-vdW-DF2": 1.03, "HSE06+D3(BJ)": 1.35}, "binding against two clusters, of 3 and 3 atoms": {"r²SCAN+rVV10": 0.6, "PBEsol": 0.59, "rev-vdW-DF2": 0.48}}, "agreement_on_the_sign": {"heaped less flat, for the whole cluster (positive if flat is lower)": "all 4 methods agree", "binding per atom, against lone adatoms": "all 4 methods agree"}, "structures_in_r²SCAN+rVV10": {"surface_cell_ang": [[10.97, 0.0], [3.31, 10.46]], "flat": {"shape": "planar", "raised_atoms": 0, "distances_between_neighbours_ang": [2.72, 2.72, 2.78, 2.99, 2.99, 3.11, 3.11], "each_atom's_nearest_in_the_slab_ang": ["O 2.07", "Ti 2.90", "Ti 2.89", "O 2.07", "Ti 2.90", "O 2.07"], "heights_over_the_clean_slab's_highest_atom_but_H_ang": [2.03, 1.71, 1.62, 1.97, 1.71, 1.97], "largest_move_of_a_slab_atom_but_H_ang": 0.25, "bader_charge_e": 1.03, "atoms'_Hirshfeld_moments_muB": [0.0, 0.0, 0.0, 0.0, 0.0, 0.0], "moment_of_the_cell_muB": 0.0, "highest_filled_and_lowest_empty_level_on_the_mesh_from_the_vacuum_eV": [-4.93, -4.81], "binding_within_the_cluster_lifted_off_and_frozen_eV": 10.62, "binding_of_that_frozen_cluster_to_the_slab_eV": 3.44, "distance_to_its_periodic_image_ang": 4.7, "atoms_from_its_middle_ang": ["Sb 0.84 -1.14 0.20", "Sb 1.60 2.88 -0.13", "Sb -0.79 1.08 -0.21", "Sb 3.29 0.76 0.14", "Sb -3.22 -0.66 -0.13", "Sb -1.72 -2.92 0.14"], "nearest_slab_atoms_ang": ["O -1.23 -3.31 -1.83", "O 3.53 0.17 -1.83", "O 1.16 -1.59 -1.80", "Ti -0.77 1.05 -3.10", "Ti 1.66 2.75 -3.02", "Ti -3.13 -0.75 -3.02", "O -0.28 2.90 -3.03", "O -2.68 1.14 -3.03"]}, "heaped": {"shape": "three-dimensional", "raised_atoms": 2, "distances_between_neighbours_ang": [2.8, 2.8, 2.81, 2.81, 2.83, 2.88, 2.91, 2.93, 3.38], "each_atom's_nearest_in_the_slab_ang": ["O 3.44", "O 3.17", "O 5.19", "O 3.20", "Ti 2.85", "O 2.09"], "heights_over_the_clean_slab's_highest_atom_but_H_ang": [2.16, 2.53, 4.46, 2.96, 1.73, 2.06], "largest_move_of_a_slab_atom_but_H_ang": 0.33, "bader_charge_e": 0.54, "atoms'_Hirshfeld_moments_muB": [0.0, 0.0, 0.0, 0.0, 0.0, 0.0], "moment_of_the_cell_muB": 0.0, "highest_filled_and_lowest_empty_level_on_the_mesh_from_the_vacuum_eV": [-5.25, -4.77], "binding_within_the_cluster_lifted_off_and_frozen_eV": 12.35, "binding_of_that_frozen_cluster_to_the_slab_eV": 2.62, "distance_to_its_periodic_image_ang": 6.5, "atoms_from_its_middle_ang": ["Sb 2.00 0.98 -0.49", "Sb 1.36 -1.75 -0.12", "Sb 0.43 0.16 1.81", "Sb -2.08 0.31 0.31", "Sb -1.30 -2.10 -0.92", "Sb -0.41 2.39 -0.59"], "nearest_slab_atoms_ang": ["O -0.78 2.54 -2.64", "Ti -1.26 -1.81 -3.75", "O 3.02 -2.69 -2.65", "O -3.16 0.80 -2.67", "O -1.75 -3.71 -3.83"]}}, "states_in_HSE06+D3(BJ)": {"flat": {"moment_of_the_cell_muB": 0.0, "highest_filled_and_lowest_empty_level_on_the_mesh_from_the_vacuum_eV": [-5.06, -4.51]}, "heaped": {"moment_of_the_cell_muB": 0.0, "highest_filled_and_lowest_empty_level_on_the_mesh_from_the_vacuum_eV": [-5.49, -4.44]}, "clean slab": {"band_edges_from_the_vacuum_on_a_2x2_mesh_through_Gamma_eV": [-8.27, -4.88]}, "D3's_part_of_heaped_less_flat_which_can_jump_with_coordination_eV": 0.72}, "lone_adatom": {"binding_against_the_free_atom_eV": {"r²SCAN+rVV10": 1.3, "PBEsol": 1.61, "rev-vdW-DF2": 1.58, "HSE06+D3(BJ)": 0.8}, "in_r²SCAN+rVV10": {"each_atom's_nearest_in_the_slab_ang": ["O 1.97, O 1.97"], "heights_over_the_clean_slab's_highest_atom_but_H_ang": [1.48], "largest_move_of_a_slab_atom_but_H_ang": 0.47, "bader_charge_e": 1.31, "atoms'_Hirshfeld_moments_muB": [0.8], "moment_of_the_cell_muB": 1.5, "work_function_eV": 4.06}}, "free_atom's_unpaired_electrons": {"r²SCAN+rVV10": 3.0, "PBEsol": 3.0, "rev-vdW-DF2": 3.0, "HSE06+D3(BJ)": 3.0}, "clean_slab_in_r²SCAN+rVV10": {"band_edges_from_the_vacuum_on_a_2x2_mesh_through_Gamma_eV": [-7.53, -5.3]}, "other_runs": "Those of the lone adatom, the clean slab and the other references are in this pair's record of two atoms, and each smaller cluster's in its own.", "notes_on_the_results": {"doubts": ["The program questioned the state or energy of the lone adatom in HSE06+D3(BJ) (gap_may_close, unconfirmed_state)."]}, "run_times": ["relaxations with a learned potential, and not DFT, 5 runs (132 atoms): 2 to 42 s each on one shared H100.", "search for a cluster's structures on the learned potential PET-MAD-S v1.6.0 (132 atoms): 1,431 s on 8 vCPUs (AMD EPYC).", "search for a cluster's structures on the learned potential PET-OMat-S v1.0.0 (132 atoms): 830 s on 8 vCPUs (AMD EPYC).", "r²SCAN+rVV10 points of a first look at a cluster, in the DFT code, 10 runs (132 atoms): 12 to 23 s each on one H100.", "r²SCAN+rVV10 points of a first look at a cluster (first steps chosen on PET-MAD-S v1.6.0, corrected to them), in the DFT code, 6 runs (132 atoms): 21 to 26 s each on one H100.", "r²SCAN+rVV10 points of a first look at a cluster (first steps chosen on PET-OMat-S v1.0.0, corrected to them), in the DFT code, 6 runs (132 atoms): 20 to 23 s each on one H100.", "r²SCAN+rVV10 points that relax a cluster (first steps chosen on PET-MAD-S v1.6.0, corrected to them), in the DFT code, 2 runs (132 atoms): 29 to 30 s each on one H100.", "r²SCAN+rVV10 points that relax a cluster, in the DFT code, 3 runs (132 atoms): 14 to 41 s each on one H100.", "r²SCAN+rVV10 points that relax a cluster (first steps chosen on PET-OMat-S v1.0.0, corrected to them), in the DFT code, 3 runs (132 atoms): 28 to 30 s each on one H100.", "r²SCAN+rVV10 points that relax a cluster, with the search for lower states, in the DFT code (132 atoms): 49 s on one H100.", "r²SCAN+rVV10 points that relax a cluster, with the search for lower states (first steps chosen on PET-OMat-S v1.0.0, corrected to them), in the DFT code, 3 runs (132 atoms): 40 to 54 s each on one H100.", "PBEsol points that relax a cluster, with the search for lower states (first steps chosen on PET-OMat-S v1.0.0, corrected to them), in the DFT code, 2 runs (132 atoms): 50 to 52 s each on one H100.", "rev-vdW-DF2 points that relax a cluster, with the search for lower states (first steps chosen on PET-OMat-S v1.0.0, corrected to them), in the DFT code, 2 runs (132 atoms): 42 to 85 s each on one H100.", "HSE06+D3(BJ) single point of a cluster on its slab, with the search for lower states, in the DFT code, 2 runs (132 atoms): 80 to 81 s each on one H100.", "r²SCAN+rVV10 single points of a cluster lifted off its slab, with the search for lower states, in the DFT code, 2 runs (6 atoms): 12 to 19 s each on one H100."]}